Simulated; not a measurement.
{"property": "energy of a planar fault in a random alloy", "host": "Au", "host_structure": "fcc", "alloy": "Au(1−x)Pd(x) at x = 0.083", "fault": "midpoint of the slip by 1/6[1 1 -2] on (1 1 1)", "series": ["The midpoint of the slip by 1/6[1 1 -2] on (1 1 1) in fcc Au(1−x)Pd(x)", "The midpoint of the slip by 1/6[1 1 -2] on (1 1 1) in fcc Au with a guest on a twelfth of the sites of Au"], "definition": "The energy is the excess over the same cell before it slips, for each unit of area. The midpoint lies at or near the top of the slip's barrier. It's the mean over six planes, each slipped in turn, with no atoms changing places, and so with no segregation. The alloy is taken as random, in the host's structure, and needn't be stable so.", "method": "r²SCAN, with plane waves and PAW, in a leaning periodic cell of 72 atoms with no vacuum, and one fault in its 14 Å. The cell is a special quasirandom one of our own making, with as many guests in each plane, annealed so that their pairs, and the changes in those on slipping, are near a random alloy's. Its volume and atoms were relaxed. After each slip the atoms and the cell's height relaxed again, with each atomic plane's centre held sideways. The plane waves faded out smoothly about a cutoff of 420 eV, with Gaussian smearing of 0.2 eV, and energies are taken to zero width. It was relaxed on 3×3×2 k-points, and its energy is on 5×5×4. The DFT code's search for lower electronic states ran on each final structure, on the coarser mesh, and included magnetic ones. PBEsol and RPBE repeated every slip as single points on r²SCAN's structures, at 360 and 360 eV. The structures were scaled by 0.990 for PBEsol and 1.018 for RPBE, which brings the pure host to that functional's own volume. There is no spin–orbit coupling, and no vibration or temperature. r²SCAN took 3 such cells, from different seeds, and the energy is their mean. The other methods took the first alone, and add r²SCAN's change from that to the mean. The details below are the first's.", "known_errors": "The energy of slip hasn't been checked against measurements. Denser k-meshes moved three metallic alloys' energies by about 2 mJ/m² or less, which is up to a third of a small one. Six pure metals in this short cell were within 3 mJ/m² of their own records, which is 16% for Ag. Dilute cells from different seeds can be alike, and then understate the error. ", "fault_energy_mJ_per_m2": {"r2SCAN": 94.2, "PBEsol": 112, "RPBE": 81.4}, "agreement": "The methods agree on the sign. They span 30.6, or 32% of their mean size.", "by_cell_r2SCAN_mJ_per_m2": [94.3, 94.1, 94.3], "by_slip_mJ_per_m2": {"r2SCAN": [97.6, 85.2, 93.0, 98.5, 95.4, 96.1], "PBEsol": [116, 104, 111, 116, 114, 114], "RPBE": [84.4, 73.5, 80.3, 85.1, 82.2, 83.2]}, "standard_deviation_of_single_slips_r2SCAN_mJ_per_m2": 4.8, "at_the_fault_r2SCAN": {"on_the_coarser_mesh_mJ_per_m2": 109, "expansion_along_the_normal_ang": 0.1, "bonds_across_a_plane": {"Au–Au": {"count": 20.5, "mean_ang": 2.856}, "Au–Pd": {"count": 3.7, "mean_ang": 2.822}, "Pd–Pd": {"count": 0.2, "mean_ang": 2.854}}}, "before_the_slip_r2SCAN": {"a_ang": 4.105, "a_over_the_host's": 0.9954, "bonds_in_the_cell": {"Au–Au": {"count": 362.0, "mean_ang": 2.907}, "Au–Pd": {"count": 68.0, "mean_ang": 2.879}, "Pd–Pd": {"count": 2.0, "mean_ang": 2.915}}, "mean_bader_charges_e": {"Au": -0.01, "Pd": 0.08}, "cell_ang": [[8.709, -5.028, 0.0], [0.0, 10.056, 0.0], [0.0, 0.0, 14.221]], "atoms_ang": ["Au 1.468 0.840 1.179", "Au 2.929 3.316 1.159", "Pd 4.357 0.834 1.184", "Au 5.778 3.315 1.167", "Au 7.247 0.835 1.178", "Au -0.001 8.380 1.186", "Au 1.463 5.863 1.185", "Au 2.928 -1.647 1.213", "Au 4.350 5.859 1.185", "Au 5.782 -1.644 1.208", "Au 7.246 -4.191 1.186", "Au 0.007 3.354 1.185", "Au 2.932 1.639 3.531", "Au 4.342 4.187 3.572", "Au 5.776 1.640 3.534", "Au 7.240 4.180 3.552", "Au -0.013 6.699 3.560", "Au 1.469 -0.851 3.560", "Au 2.909 6.704 3.573", "Pd 4.355 -0.852 3.561", "Au 5.797 -3.340 3.560", "Au 7.244 -0.846 3.560", "Au 0.011 1.670 3.555", "Au 1.472 4.188 3.563", "Au 0.005 -0.006 5.922", "Au 1.478 2.531 5.921", "Au 2.918 -0.007 5.907", "Au 4.349 2.538 5.942", "Au 5.794 -0.010 5.906", "Au 7.230 2.515 5.937", "Au 0.016 5.023 5.930", "Au 1.452 7.517 5.935", "Pd 2.900 5.033 5.929", "Au 4.345 -2.526 5.916", "Au 5.783 5.017 5.941", "Au 7.267 -2.522 5.935", "Au 1.459 0.842 8.291", "Au 2.912 3.372 8.297", "Au 4.361 0.867 8.296", "Pd 5.800 3.356 8.301", "Au 7.239 0.857 8.294", "Au -0.020 8.374 8.296", "Au 1.460 5.849 8.296", "Au 2.903 -1.674 8.297", "Au 4.354 5.846 8.279", "Au 5.804 -1.673 8.294", "Au 7.248 -4.208 8.296", "Au 0.008 3.358 8.313", "Au 2.902 1.706 10.678", "Au 4.345 4.177 10.658", "Au 5.797 1.697 10.667", "Au 7.251 4.189 10.647", "Au 0.016 6.690 10.663", "Au 1.459 -0.829 10.674", "Au 2.897 6.681 10.663", "Au 4.355 -0.829 10.671", "Au 5.801 -3.350 10.667", "Au 7.270 -0.825 10.673", "Au 0.008 1.701 10.666", "Pd 1.453 4.194 10.657", "Au 0.000 0.011 13.032", "Au 1.468 2.533 13.014", "Au 2.929 0.041 13.060", "Pd 4.359 2.517 13.026", "Au 5.786 0.037 13.055", "Au 7.246 2.518 13.027", "Au 0.015 5.028 13.018", "Au 1.464 7.555 13.046", "Au 2.907 5.003 13.014", "Au 4.351 -2.509 13.043", "Au 5.791 5.006 13.031", "Au 7.244 -2.504 13.048"]}, "run_times": ["r²SCAN relaxation of the perfect crystal, in the DFT code (1 atoms): 12 s on 8 vCPUs (AMD EPYC).", "r²SCAN relaxation and single point of the perfect alloy, in the DFT code, 3 runs (72 atoms): 707 to 2,066 s each on 16 vCPUs (AMD EPYC, Intel Xeon).", "r²SCAN relaxation and single point of the alloy, slipped on one plane, in the DFT code, 18 runs (72 atoms): 559 to 1,555 s each on 16 vCPUs (AMD EPYC, AMD EPYC 9755, Intel Xeon).", "PBEsol search for the perfect crystal's volume, in the DFT code (1 atoms): 5 s on 8 vCPUs (AMD EPYC).", "PBEsol single points on r²SCAN's structures, in the DFT code, 7 runs (72 atoms): 250 to 921 s each on 16 vCPUs (AMD EPYC, Intel Xeon).", "RPBE search for the perfect crystal's volume, in the DFT code (1 atoms): 5 s on 8 vCPUs (AMD EPYC).", "RPBE single points on r²SCAN's structures, in the DFT code, 7 runs (72 atoms): 267 to 603 s each on 16 vCPUs (AMD EPYC, Intel Xeon)."]}